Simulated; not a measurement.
{"material": "amorphous Si₇₄Al₁₇Ti₉ oxide", "family": "silicate, aluminate and oxynitride glasses", "design": {"Al": 17, "Mg": 0, "Sr": 0, "La": 0, "Y": 0, "Sc": 0, "Ta": 0, "Ti": 9, "nitrogen": 0}, "nominal_atomic_percent": {"Si": 25.39, "Al": 5.83, "Ti": 3.09, "O": 65.69}, "method": "One small cell of this glass, which a learned potential quenched from the melt. r²SCAN in the DFT code relaxed the atoms without spin, in a cell whose volume the potential had set, and HSE06 was run on the result. A gap lies between a cell's highest filled and lowest empty levels at Γ, so tail and defect states count. The formation energy is from the elements' crystals and O₂ and N₂ molecules, with no correction. The quench is many orders of magnitude faster than any real melt's, and the glass has no hydrogen or pores, so a deposited film may be denser or lighter. This composition may crystallise or unmix when it is really melted.", "check_against_measurements": "None of these values has been checked against measurements.", "atoms_in_the_cell": {"Al": 6, "O": 53, "Si": 20, "Ti": 2}, "shows_crystalline_order": false, "formation_energy_ev_per_atom": -2.959, "r2scan_gap_ev": 3.494, "hse06_gap_ev": 4.845, "relaxation": {"converged": true, "steps": 8, "energy_change_ev": -0.103, "largest_force_left_ev_per_angstrom": 0.05}, "structure_from_the_learned_potential": {"cubic_cell_side_angstrom": 10.625, "positions_angstrom": {"Al": [[2.249, 3.274, 7.302], [6.427, 3.529, 5.624], [7.421, 0.572, 0.118], [3.175, 7.075, 0.483], [6.009, 9.816, 8.908], [4.694, 7.14, 8.203]], "O": [[4.812, 10.318, 7.784], [6.586, 4.823, 2.109], [10.407, 2.569, 10.062], [6.264, 6.588, 7.746], [0.344, 6.589, 1.621], [7.761, 8.742, 8.505], [3.792, 7.492, 6.789], [1.159, 0.202, 3.909], [8.948, 1.727, 8.027], [6.906, 7.291, 1.001], [2.262, 10.084, 8.213], [2.405, 4.908, 7.825], [1.973, 3.209, 0.896], [3.39, 6.668, 9.316], [6.726, 7.095, 3.602], [0.175, 1.643, 1.94], [3.295, 1.938, 7.626], [6.189, 9.904, 0.265], [7.202, 1.911, 1.196], [7.191, 8.274, 5.943], [2.147, 3.878, 5.49], [0.664, 2.71, 7.579], [10.386, 4.821, 6.055], [8.762, 6.014, 2.643], [4.831, 4.092, 5.282], [1.343, 7.536, 7.779], [3.316, 6.128, 4.582], [9.189, 4.242, 8.257], [9.168, 0.694, 3.81], [3.042, 0.124, 5.788], [0.502, 5.076, 3.669], [2.318, 8.478, 4.655], [0.109, 2.61, 4.453], [10.328, 9.486, 8.539], [0.839, 5.904, 9.725], [0.656, 9.619, 6.21], [1.744, 8.053, 0.198], [4.835, 8.39, 4.634], [6.665, 2.416, 4.082], [6.846, 9.792, 3.828], [4.384, 8.059, 1.227], [6.882, 0.755, 8.997], [3.12, 3.893, 3.211], [7.519, 0.451, 6.282], [8.838, 6.618, 7.214], [10.094, 4.094, 1.477], [4.616, 3.061, 1.388], [5.388, 8.216, 9.467], [7.799, 4.574, 5.841], [8.803, 10.216, 10.542], [6.486, 2.627, 7.106], [3.323, 5.477, 1.113], [9.624, 7.722, 10.275]], "Si": [[3.461, 4.54, 4.63], [7.505, 7.5, 7.327], [5.754, 8.329, 0.482], [10.216, 5.418, 2.381], [1.948, 6.228, 8.57], [3.392, 0.349, 7.388], [7.437, 1.452, 7.588], [9.143, 9.061, 9.51], [0.57, 4.07, 4.91], [1.03, 9.143, 7.719], [0.438, 7.134, 0.124], [7.23, 6.317, 2.302], [0.379, 2.88, 0.901], [3.249, 3.965, 1.589], [10.008, 2.837, 8.505], [8.98, 5.029, 6.836], [3.568, 7.602, 5.211], [0.032, 1.284, 3.504], [6.42, 8.368, 4.516], [1.801, 9.941, 5.099]], "Ti": [[7.516, 0.701, 4.488], [6.244, 3.04, 2.19]]}}, "structure_relaxed_by_dft": {"cubic_cell_side_angstrom": 10.625, "positions_angstrom": {"Al": [[2.26, 3.268, 7.302], [6.402, 3.521, 5.657], [7.423, 0.575, 0.131], [3.162, 7.084, 0.485], [5.959, 9.844, 8.941], [4.672, 7.165, 8.19]], "O": [[4.817, 10.311, 7.751], [6.594, 4.828, 2.169], [10.423, 2.58, 10.072], [6.24, 6.601, 7.718], [0.414, 6.521, 1.582], [7.776, 8.725, 8.516], [3.756, 7.517, 6.782], [1.131, 0.175, 3.905], [8.955, 1.713, 8.074], [6.895, 7.307, 1.017], [2.278, 10.078, 8.192], [2.406, 4.915, 7.798], [1.966, 3.248, 0.911], [3.388, 6.662, 9.31], [6.751, 7.092, 3.625], [0.2, 1.61, 1.925], [3.329, 1.942, 7.589], [6.174, 9.91, 0.268], [7.205, 1.914, 1.22], [7.205, 8.289, 5.95], [2.135, 3.882, 5.485], [0.682, 2.686, 7.592], [10.37, 4.799, 6.052], [8.788, 6.053, 2.596], [4.807, 4.084, 5.319], [1.315, 7.54, 7.816], [3.345, 6.134, 4.568], [9.195, 4.226, 8.25], [9.15, 0.728, 3.764], [3.026, 0.101, 5.771], [0.499, 5.084, 3.664], [2.319, 8.473, 4.604], [0.121, 2.601, 4.434], [10.338, 9.528, 8.545], [0.853, 5.873, 9.713], [0.666, 9.587, 6.202], [1.734, 8.059, 0.17], [4.844, 8.399, 4.641], [6.639, 2.403, 4.095], [6.833, 9.798, 3.832], [4.377, 8.063, 1.238], [6.869, 0.759, 9.005], [3.124, 3.889, 3.215], [7.556, 0.518, 6.264], [8.83, 6.598, 7.216], [10.068, 4.05, 1.512], [4.624, 3.064, 1.406], [5.373, 8.23, 9.468], [7.786, 4.553, 5.848], [8.802, 10.213, 10.547], [6.474, 2.64, 7.152], [3.352, 5.482, 1.119], [9.639, 7.722, 10.271]], "Si": [[3.455, 4.542, 4.639], [7.505, 7.498, 7.333], [5.731, 8.327, 0.484], [10.231, 5.405, 2.36], [1.949, 6.226, 8.559], [3.389, 0.346, 7.36], [7.442, 1.476, 7.608], [9.158, 9.064, 9.505], [0.561, 4.069, 4.903], [1.035, 9.146, 7.721], [0.448, 7.112, 0.094], [7.237, 6.328, 2.306], [0.386, 2.871, 0.915], [3.248, 3.978, 1.599], [10.028, 2.837, 8.514], [8.967, 5.012, 6.838], [3.559, 7.611, 5.195], [0.03, 1.276, 3.493], [6.425, 8.376, 4.532], [1.791, 9.92, 5.087]], "Ti": [[7.521, 0.704, 4.48], [6.239, 3.048, 2.203]]}}, "run_times": ["a learned potential's quench at 7 K/ps in LAMMPS, 4 melts to a run, 4 runs (399 to 402 atoms): 2,971 to 3,093 s each on 4 vCPUs (AMD EPYC).", "a learned potential's quench of 6 small cells in LAMMPS (79 atoms): 183 s on 4 vCPUs (AMD EPYC).", "r²SCAN relaxation, 6 runs (79 to 81 atoms): 36 to 83 s each on 16 vCPUs (Intel Xeon).", "r²SCAN single point, 6 runs (79 to 81 atoms): 12 to 23 s each on 16 vCPUs (Intel Xeon).", "HSE06 single point, 6 runs (79 to 81 atoms): 16 to 39 s each on 16 vCPUs (Intel Xeon)."]}